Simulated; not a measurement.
{"film": "amorphous In–Zn oxide (In:Zn = 5:1)", "defect": "two H in an oxygen vacancy", "series": "Pairs of H in oxygen vacancies in amorphous In–Zn oxide (In:Zn = 5:1), from site to site", "method": "Plane-wave PAW DFT in our DFT code, at the one k-point (¼, ¼, ¼) and at the film's own fixed lattice. r²SCAN found the structures, with the middle of a smooth cutoff at 330 eV in the searches and then at 540 eV. HSE06, DD-PBE0 and HISS are single points at those structures, at 510 eV. DD-PBE0 has 1/ε∞ = 0.244 of exact exchange, by the film's calculated ε∞, and HISS is a double range-separated hybrid. An even number of electrons was relaxed without spin, and then tested for a lower magnetic state in r²SCAN, but in the hybrids only at saddles with a narrow gap. \"HSE06, relaxed\" is no single point, but has each structure converged again in HSE06. At each charge DFT relaxed starting structures about the site, and for a full shell that stayed there a learned potential proposed more. The lowest form at the site was taken, which needn't be the lowest in the cell. Where hops were searched, it then settled, step by step, into any lower minimum that it reaches with its electrons kept, either over less than 0.2 eV or, if that minimum is no hop away, by a way no higher than its lowest hop. Values are for the settled form unless they say otherwise. At charge 0 only forms with both H on metals were searched, and others may lie lower. At +2, which was searched less widely, the pair is H₂, or one H on metal with a hydroxyl near it. A hop moves an O or H by over 1.5 Å to another site, or changes what an H is bonded to. It keeps any trapped electrons at every minimum and saddle on its way, and in r²SCAN has a barrier back of at least 0.15 eV. Its barrier is r²SCAN's highest saddle over the start, with no zero-point energy or correction for images. Where it has several, those within 0.1 eV of that one were tested too, and some lower ones, as where its prefactor is large. Its rate adds the waiting time over any of them that lengthens the wait by a quarter or more in some method. An untested one may still be the slowest. A rate is along that one way, and counts no time in any minimum but the start. A hop's end may fall further. A single hop may be undone, so these aren't the activation energies of diffusion. Climbing-image nudged elastic bands (NEBs) ran towards the likeliest neighbouring minima. A saddle was sought at each hump, and any that converged was relaxed down both sides, until saddles, or NEBs with no hump, joined the two ends, or a few rounds had run. The lowest hops found are given, with each sort of end in turn. Rates are from harmonic transition-state theory with quantum modes and no thermal expansion, times Skodje and Truhlar's tunnelling factor for a parabolic barrier. A prefactor is one saddle's rate divided by exp(−barrier/kT), so it includes the zero-point energy, which the barrier leaves out. Every method's rate has r²SCAN's prefactor, in which any other mode within 15 cm⁻¹ of zero counts as 15. The modes are the whole cell's, at the lower cutoff. Structures and charges are r²SCAN's. In, Ga and Zn count as bonded to O within 2.65, 2.35 and 2.5 Å, and to H within 2.45, 2.2 and 2.25. A bond to O is broken or made if it passes that by 0.15 Å on both sides. Coordinates are in Å from the O, the vacant site, the H or the middle of two H.", "film's_making": "The film is modelled by 7 cubic, periodic and stoichiometric cells of 174 atoms, with no surface and no hydrogen of their own. A learned potential cooled each from a melt, at 30 K/ps from 1,900 to 700 K, at no pressure. Most compositions were cooled more slowly, but those like this one then tend to crystallise. 1 more of this film's cells was dropped for beginning to crystallise. r²SCAN relaxed the cells to zero pressure, though a cube keeps a shear stress of about 1 GPa, and aged them: it put a vacancy (neutral, and +2) or a proton at each O, or a hydride beside each metal atom, relaxed, undid that and relaxed again, and kept any form that was over 0.04 eV lower with no O–O or metal–metal bond. A wider search can still find lower ones. A sputtered or ALD film isn't made so, and its structure may differ.", "known_errors": "At 34 sites r²SCAN's search was repeated with twice the effort and another seed. Of their 50 lowest barriers, 37 stayed within 0.05 eV. The rest moved by a median of 24%, and three several-fold, mostly as the defect began in another form. At the full cutoff and with opposite finite differences, 12 hops' r²SCAN prefactors moved by 0.08 of a decade (root mean square; 20%), but the harmonic approximation itself wasn't tested. Converged again in cells eight times as large, in r²SCAN at the lower cutoff, 61 barriers moved by 0.10 eV (root mean square; 12% of their mean), and most where the defect rearranges the film widely. Nine more had saddles whose filled level lay over r²SCAN's conduction edge or within 0.3 eV of it, and at least four of those ionised. Even with their electrons kept at the defect, the nine fell by 25% on average (17% in HSE06 at those structures), and two by over 75%. At the same structures, 31 r²SCAN barriers differed in VASP by 0.05 eV (root mean square; 6%). Against the RPA at the same structures, 36 barriers of defects with H were on average 12% lower in r²SCAN, and 7 to 8% in HSE06 and DD-PBE0, while HISS's scattered by 12%. For 24 of bare vacancies, the root mean square difference was 5% in HSE06 and DD-PBE0, 10% in r²SCAN and 14% in HISS.", "lab_check": "We found no measured barrier or rate that is known to be this defect's, so these values are unchecked. Models of films' anneals and transistors' drift that were built on like calculations have missed their tests against measurements.", "cell": {"atoms": "In60 Zn12 O102", "side_Å": 13.24, "film's_density_g/cm³": 6.63}, "site": "cell 6, site 100 (In2Zn), an O that was chosen at random, apart from its cell's others", "charges": [{"charge": "0", "start": {"vacant_O_site_in_the_perfect_film": {"its_metals_(and_how_many_O_each_has)": "Zn at 1.90 Å (4 O), In at 2.09 Å (6 O), In at 2.22 Å (6 O)", "Bader_charge_e": -1.28, "electron's_potential_energy_over_the_mean_at_O_eV": 0.73}, "hydrogen_is": "two H on metals", "hydrogen": [{"nearest_O_Å": 2.512, "its_metals": "In at 1.80 Å (4 O), In at 2.04 Å (5 O)", "other_H_Å": 2.812, "Bader_charge_e": -0.42}, {"nearest_O_Å": 2.66, "its_metals": "Zn at 1.65 Å (3 O), In at 1.90 Å (5 O)", "other_H_Å": 2.812, "Bader_charge_e": -0.44}]}, "search": "91 relaxations at neighbouring places, 22 NEBs and 34 saddles", "ionising": "It can give electrons to the conduction band, as it becomes one H on metal and a hydroxyl. In r²SCAN the lowest such way found has its top 1.15 eV over the start. That is only an upper bound, and has no rate, since the band lies well over its true edge at this k-point.", "hops": [{"hop": "H moves among the metals", "saddles_on_the_way": 1, "H_moves_Å": [3.33, 0.14], "film's_change": {"furthest_move": "In by 1.19 Å", "move_over_0.5_Å": "1 In", "bonds_made": "2 In–O and 1 Zn–O"}, "saddle": {"its_unstable_mode_moves_most": "H", "hydrogen": [{"nearest_O_Å": 2.199, "its_metals": "In at 1.72 Å (5 O)", "other_H_Å": 3.504, "Bader_charge_e": -0.29}, {"nearest_O_Å": 2.66, "its_metals": "Zn at 1.65 Å (4 O), In at 1.94 Å (5 O)", "other_H_Å": 3.504, "Bader_charge_e": -0.44}], "atoms_within_3.5_Å_of_the_moving_H_xyz": "H 0.00 0.00 0.00; In 0.10 0.61 1.61; O -0.01 0.94 -1.99; O 0.33 -1.94 -1.10; Zn -0.63 -0.85 -2.35; In 1.81 1.72 -1.02; O 0.21 2.64 0.68; O 0.28 -1.35 2.43; In 2.45 -1.87 -1.08; O 3.30 0.13 -0.59; In -0.86 -3.24 -0.16; O 2.36 0.51 2.36; O -1.89 0.30 2.83; O -2.65 -0.22 -2.23", "imaginary_wavenumber_cm⁻¹": 327}, "end": {"hydrogen_is": "two H on metals", "hydrogen": [{"nearest_O_Å": 2.441, "its_metals": "In at 1.85 Å (5 O), In at 1.88 Å (5 O)", "other_H_Å": 4.247, "Bader_charge_e": -0.41}, {"nearest_O_Å": 2.606, "its_metals": "Zn at 1.67 Å (4 O), In at 1.93 Å (5 O)", "other_H_Å": 4.247, "Bader_charge_e": -0.44}]}, "end_over_the_start_eV": {"r²SCAN": 0.7, "HSE06": 0.58, "DD-PBE0": 0.59, "HISS": 0.51, "HSE06, relaxed": 0.58}, "barrier_eV": {"r²SCAN": 1.03, "HSE06": 0.95, "DD-PBE0": 0.96, "HISS": 0.93, "HSE06, relaxed": 0.96}, "barrier's_range_across_methods": {"eV": 0.1, "percent_of_their_mean": 10}, "zero-point_change_eV": 0.0, "rates": {"100 °C": {"prefactor_THz": 9.3, "log10_of_the_rate_per_second": {"r²SCAN": -0.9, "HSE06": 0.1, "DD-PBE0": 0.0, "HISS": 0.4, "HSE06, relaxed": 0.0}, "range_in_decades": 1.3, "H's_rate_over_D's": 1.4}, "250 °C": {"prefactor_THz": 10.0, "log10_of_the_rate_per_second": {"r²SCAN": 3.1, "HSE06": 3.8, "DD-PBE0": 3.7, "HISS": 4.0, "HSE06, relaxed": 3.8}, "range_in_decades": 0.9, "H's_rate_over_D's": 1.4}, "400 °C": {"prefactor_THz": 11.0, "log10_of_the_rate_per_second": {"r²SCAN": 5.3, "HSE06": 5.9, "DD-PBE0": 5.8, "HISS": 6.0, "HSE06, relaxed": 5.8}, "range_in_decades": 0.7, "H's_rate_over_D's": 1.4}}}, {"hop": "from two H on metals to one H on metal and a hydroxyl", "saddles_on_the_way": 3, "H_moves_Å": [0.05, 2.18], "film's_change": {"furthest_move": "O by 0.85 Å", "move_over_0.5_Å": "2 O and 1 In", "bonds_broken": "5 In–O", "bonds_made": "3 In–O"}, "saddle": {"its_unstable_mode_moves_most": "H", "hydrogen": [{"nearest_O_Å": 2.522, "its_metals": "In at 1.82 Å (4 O), In at 2.05 Å (5 O)", "other_H_Å": 4.2, "Bader_charge_e": -0.43}, {"nearest_O_Å": 1.601, "its_metals": "In at 1.86 Å (4 O), Zn at 2.18 Å (3 O)", "other_H_Å": 4.2, "Bader_charge_e": -0.05}], "atoms_within_3.5_Å_of_the_moving_H_xyz": "H 0.00 0.00 0.00; O -0.28 1.56 0.20; In 1.55 -0.69 0.77; Zn -0.25 -1.95 -0.94; O -2.08 -1.18 -1.01; O 0.73 0.39 2.56; In 0.13 2.48 -1.61; O 0.79 -1.65 -2.55; O -2.50 0.73 1.84; In 0.82 2.51 1.89; In -2.85 -1.15 1.06; O -0.55 1.01 -3.12; Zn -1.06 -0.08 3.16; O 3.40 -0.19 -0.20; O 2.05 1.64 -2.23", "imaginary_wavenumber_cm⁻¹": 1138}, "end": {"hydrogen_is": "one H on metal and a hydroxyl", "hydrogen": [{"nearest_O_Å": 2.539, "its_metals": "In at 1.82 Å (4 O), In at 2.02 Å (5 O)", "other_H_Å": 4.92, "Bader_charge_e": -0.43}, {"nearest_O_Å": 0.972, "next_O_Å": 2.61, "between_those_O_Å": 2.84, "nearest_O's_metals": "In at 2.12 Å (5 O), In at 2.27 Å (6 O), In at 2.39 Å (6 O)", "other_H_Å": 4.92, "Bader_charge_e": 0.55}], "trapped_electrons": {"of_the_highest_filled_level": "In with 4 O has 21% (and gains 0.80 e), Zn with 3 O has 14% (and gains 0.29 e)", "closest_of_those_metals": "In–Zn at 2.61 Å, against 3.14 in the perfect film"}}, "end_over_the_start_eV": {"r²SCAN": -0.17, "HSE06": -0.24, "DD-PBE0": -0.23, "HISS": -0.1, "HSE06, relaxed": -0.24}, "barrier_eV": {"r²SCAN": 1.14, "HSE06": 1.14, "DD-PBE0": 1.15, "HISS": 1.33, "HSE06, relaxed": 1.15}, "barrier's_range_across_methods": {"eV": 0.19, "percent_of_their_mean": 16}, "zero-point_change_eV": -0.07, "rates": {"100 °C": {"prefactor_THz": 110.0, "log10_of_the_rate_per_second": {"r²SCAN": -1.3, "HSE06": -1.4, "DD-PBE0": -1.4, "HISS": -3.9, "HSE06, relaxed": -1.5}, "range_in_decades": 2.6, "H's_rate_over_D's": 3.3}, "250 °C": {"prefactor_THz": 44.0, "log10_of_the_rate_per_second": {"r²SCAN": 2.7, "HSE06": 2.6, "DD-PBE0": 2.6, "HISS": 0.8, "HSE06, relaxed": 2.6}, "range_in_decades": 1.9, "H's_rate_over_D's": 2.1}, "400 °C": {"prefactor_THz": 31.0, "log10_of_the_rate_per_second": {"r²SCAN": 5.0, "HSE06": 4.9, "DD-PBE0": 4.9, "HISS": 3.5, "HSE06, relaxed": 4.9}, "range_in_decades": 1.4, "H's_rate_over_D's": 1.8}}, "notes": ["At the end, in r²SCAN, the highest filled level lies over the conduction edge or within 0.3 eV of it, so in a larger cell the band may take its electrons."]}, {"hop": "from two H on metals to H₂", "saddles_on_the_way": 3, "H_moves_Å": [0.83, 2.35], "film's_change": {"furthest_move": "In by 1.00 Å", "move_over_0.5_Å": "1 In and 2 O", "bonds_broken": "5 In–O", "bonds_made": "4 In–O"}, "saddle": {"its_unstable_mode_moves_most": "H", "hydrogen": [{"nearest_O_Å": 2.545, "its_metals": "In at 2.01 Å (4 O)", "other_H_Å": 0.988, "Bader_charge_e": -0.29}, {"nearest_O_Å": 2.573, "its_metals": "Zn at 1.93 Å (3 O), In at 2.28 Å (4 O)", "other_H_Å": 0.988, "Bader_charge_e": -0.09}], "atoms_within_3.5_Å_of_the_moving_H_xyz": "H 0.00 0.00 0.00; H 0.01 -0.84 0.52; Zn -0.29 0.22 -1.90; In 1.14 1.93 -0.41; O -0.54 -1.78 -1.77; In 1.63 -1.46 1.54; O 2.33 0.48 1.25; O 2.26 -0.70 -1.30; In -1.81 -2.46 -0.13; In -2.90 1.16 -0.02; O -2.15 1.09 -2.08; O 0.62 2.74 1.55; O -2.39 0.63 2.06; Zn -1.16 2.21 2.15; Zn 1.43 -2.41 -1.74; O -3.18 -0.87 -0.54", "imaginary_wavenumber_cm⁻¹": 493}, "end": {"hydrogen_is": "H₂", "hydrogen": [{"nearest_O_Å": 2.097, "other_H_Å": 0.761, "Bader_charge_e": 0.06}, {"nearest_O_Å": 2.472, "its_metals": "In at 2.45 Å (5 O)", "other_H_Å": 0.761, "Bader_charge_e": -0.08}], "trapped_electrons": {"of_the_highest_filled_level": "In with 4 O has 21% (and gains 0.66 e), Zn with 3 O has 14% (and gains 0.29 e)", "closest_of_those_metals": "In–Zn at 2.65 Å, against 3.14 in the perfect film"}}, "end_over_the_start_eV": {"r²SCAN": 0.6, "HSE06": 0.69, "DD-PBE0": 0.7, "HISS": 0.97}, "barrier_eV": {"r²SCAN": 1.35, "HSE06": 1.46, "DD-PBE0": 1.47, "HISS": 1.72, "HSE06, relaxed": 1.46}, "barrier's_range_across_methods": {"eV": 0.37, "percent_of_their_mean": 25}, "zero-point_change_eV": -0.09, "rates": {"100 °C": {"prefactor_THz": 200.0, "log10_of_the_rate_per_second": {"HSE06": -5.4, "DD-PBE0": -5.5, "HISS": -9.0, "HSE06, relaxed": -5.4}, "range_in_decades": 3.5, "H's_rate_over_D's": 2.1}, "250 °C": {"prefactor_THz": 110.0, "log10_of_the_rate_per_second": {"HSE06": 0.0, "DD-PBE0": -0.1, "HISS": -2.5, "HSE06, relaxed": 0.0}, "range_in_decades": 2.5, "H's_rate_over_D's": 1.7}, "400 °C": {"prefactor_THz": 82.0, "log10_of_the_rate_per_second": {"HSE06": 3.0, "DD-PBE0": 2.9, "HISS": 1.0, "HSE06, relaxed": 3.0}, "range_in_decades": 2.0, "H's_rate_over_D's": 1.5}}, "notes": ["At the saddle, in r²SCAN, the highest filled level lies over the conduction edge or within 0.3 eV of it, so in a larger cell the band may take its electrons.", "At the end, in r²SCAN, the highest filled level lies over the conduction edge or within 0.3 eV of it, so in a larger cell the band may take its electrons.", "At the end, relaxing in HSE06 led to another structure, with a move of 0.9 Å, so that has no value."]}]}], "note_on_the_runs": "A run of rough relaxations has up to four, with the time of all and the steps of the longest.", "run_times": ["rough r²SCAN relaxations of a search, in our DFT code, 24 runs (175 atoms): 462 to 4,140 s each on 4 vCPUs (AMD EPYC, Intel Xeon).", "rough r²SCAN bands, with their saddles and descents, in our DFT code, 14 runs (175 atoms): 464 to 5,159 s each on 8 vCPUs (AMD EPYC, Intel Xeon).", "rough r²SCAN bands, with their saddles and descents, in our DFT code, 8 runs (175 atoms): 616 to 13,419 s each on 4 vCPUs (AMD EPYC, Intel Xeon).", "r²SCAN saddle search and single point, in our DFT code, 4 runs (175 atoms): 273 to 560 s each on 8 vCPUs (AMD EPYC, Intel Xeon).", "single points in HSE06, DD-PBE0, HISS, with the search for lower states, in our DFT code, 6 runs (175 atoms): 42 to 116 s each on one H100.", "HSE06 saddle search and single point, in our DFT code, 3 runs (175 atoms): 34 to 43 s each on one H100.", "r²SCAN relaxation and single point, in our DFT code, 3 runs (175 atoms): 276 to 763 s each on 8 vCPUs (AMD EPYC, Intel Xeon).", "HSE06 relaxation and single point, in our DFT code, 3 runs (175 atoms): 24 to 28 s each on one H100.", "the whole cell's rough r²SCAN force constants, by finite differences, in our DFT code, 4 runs (175 atoms): 203 to 292 s each on one H100."]}